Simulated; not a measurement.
{"series": "Adsorption of O on β-Si₃N₄(0001)", "what_changes": "how the surface is ended", "about": "These values are gathered from the members' own records, and the series may have further members that aren't given here. A pair of members is compared in the methods that have both. The methods disagree on it if two put it in opposite orders, each by more than any stated margin, and it's otherwise too close to tell if one is within that margin. Signs are counted likewise. A percentage is null where the mean size is within the margin. Agreement between methods doesn't show that they're right.", "quantities": [{"quantity": "adsorption energy, in eV", "methods_and_checks": ["Plane-wave PAW DFT, with one adsorbate in a periodic slab's cell. A learned potential proposed the poses, r²SCAN+rVV10 relaxed the best, and the other functionals took its lowest structure, which they relaxed again on metals and left as it was elsewhere, so another form may be lower in them. Each value is for the lowest structure found in which the adsorbate stays whole, counted from the clean slab and the free adsorbate, and is negative for binding. A member that reacted in every start, or in effect in its lowest structure, is missing. Reactions weren't searched for and no barrier was calculated, so a member with no remark on a lower product may be only metastable too. Members can also differ in their cell, as each one's coverage shows, and unlike surfaces in their slab's thickness and in how fully they're ended."], "members": [{"member": "bare β-Si₃N₄(0001)", "note": "0.7 per nm²; O bonded to the surface's Si at 1.66 Å, with 2 Si–N bonds of the slab opened; counted from a metastable form of the clean slab; its class is unchecked against measurements", "r²SCAN+rVV10": -4.42, "rev-vdW-DF2": -4.71, "RPBE-D3": -4.16, "HSE06-D3": -4.35, "ωB97M-V": -4.39}, {"member": "β-Si₃N₄(0001) with 6.0 Cl and 6.0 NH per nm²", "note": "0.7 per nm²; O bonded to the surface's Si at 1.64 Å, with 1 Si–N bond of the slab opened, reaching below the outermost atoms; the search also met a lower product of a reaction, at -2.74 eV in r²SCAN+rVV10; its class is unchecked against measurements", "r²SCAN+rVV10": -2.22, "rev-vdW-DF2": -2.56, "RPBE-D3": -2.12, "HSE06-D3": -2.07, "ωB97M-V": -2.17}, {"member": "β-Si₃N₄(0001) with 6.0 F and 6.0 NH per nm²", "note": "0.7 per nm²; O bonded to the surface's Si at 1.64 Å, with 1 Si–N bond of the slab opened, reaching below the outermost atoms; its class is unchecked against measurements", "r²SCAN+rVV10": -2.44, "rev-vdW-DF2": -2.75, "RPBE-D3": -2.34, "HSE06-D3": -2.28, "ωB97M-V": -2.39}, {"member": "β-Si₃N₄(0001) with 6.0 Si–H and 6.0 NH per nm²", "note": "0.7 per nm²; O bonded to the surface's Si at 1.66 Å, with 1 Si–N bond of the slab opened; the search also met a lower product of a reaction, at -6.53 eV in r²SCAN+rVV10; its class is unchecked against measurements", "r²SCAN+rVV10": -2.61, "rev-vdW-DF2": -2.94, "RPBE-D3": -2.52, "HSE06-D3": -2.44, "ωB97M-V": -2.56}, {"member": "β-Si₃N₄(0001) with 6.0 NH₂ and 6.0 NH per nm²", "note": "0.7 per nm²; O bonded to the surface's N at 1.40 Å, hydrogen-bonded; the search also met a lower product of a reaction, at -3.13 eV in r²SCAN+rVV10; its class is unchecked against measurements", "r²SCAN+rVV10": -2.35, "rev-vdW-DF2": -2.74, "RPBE-D3": -2.43, "HSE06-D3": -2.25, "ωB97M-V": -2.23}, {"member": "β-Si₃N₄(0001) with 6.0 OH and 6.0 NH per nm²", "note": "0.7 per nm²; O bonded to the surface's Si at 1.66 Å, hydrogen-bonded, with 1 Si–N bond of the slab opened, reaching below the outermost atoms; counted from a metastable form of the clean slab; its class is unchecked against measurements", "r²SCAN+rVV10": -2.4, "rev-vdW-DF2": -2.68, "RPBE-D3": -2.24, "HSE06-D3": -2.24, "ωB97M-V": -2.38}], "agreement": {"margin": 0.05, "all methods": {"on_each_member's_sign": {"agree": 6, "disagree": 0}, "on_each_pair's_order": {"agree": 12, "disagree": 2, "too_close_to_tell": 1}}, "rev-vdW-DF2 against r²SCAN+rVV10": {"on_each_member's_sign": {"agree": 6, "disagree": 0}, "on_each_pair's_order": {"agree": 12, "disagree": 0, "too_close_to_tell": 3}, "mean_difference": -0.323, "mean_absolute_difference_as_percent_of_the_mean_size": 11.8, "mean_absolute_difference_in_changes_between_members_as_percent_of_their_mean_size": 6.1}, "RPBE-D3 against r²SCAN+rVV10": {"on_each_member's_sign": {"agree": 6, "disagree": 0}, "on_each_pair's_order": {"agree": 12, "disagree": 1, "too_close_to_tell": 2}, "mean_difference": 0.105, "mean_absolute_difference_as_percent_of_the_mean_size": 4.8, "mean_absolute_difference_in_changes_between_members_as_percent_of_their_mean_size": 16.2}, "HSE06-D3 against r²SCAN+rVV10": {"on_each_member's_sign": {"agree": 6, "disagree": 0}, "on_each_pair's_order": {"agree": 12, "disagree": 0, "too_close_to_tell": 3}, "mean_difference": 0.135, "mean_absolute_difference_as_percent_of_the_mean_size": 4.9, "mean_absolute_difference_in_changes_between_members_as_percent_of_their_mean_size": 5.8}, "ωB97M-V against r²SCAN+rVV10": {"on_each_member's_sign": {"agree": 6, "disagree": 0}, "on_each_pair's_order": {"agree": 13, "disagree": 0, "too_close_to_tell": 2}, "mean_difference": 0.0533, "mean_absolute_difference_as_percent_of_the_mean_size": 1.9, "mean_absolute_difference_in_changes_between_members_as_percent_of_their_mean_size": 4.7}}}]}